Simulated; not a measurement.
{"series": "Local modes of F_O–H_i in wurtzite BeO, by charge", "what_changes": "the charge", "about": "These values are gathered from the members' own records, and the series may have further members that aren't given here. A pair of members is compared in the methods that have both. The methods disagree on it if two put it in opposite orders, each by more than any stated margin, and it's otherwise too close to tell if one is within that margin. Signs are counted likewise. A percentage is null where the mean size is within the margin. Agreement between methods doesn't show that they're right.", "quantities": [{"quantity": "the harmonic wavenumber of the highest local vibrational mode of the defect's light atoms and their neighbours, in cm⁻¹", "methods_and_checks": ["Plane-wave PAW DFT in VASP, by finite displacements, in cells of 64 to 224 sites. Each method relaxes the defect itself, on one fixed lattice. A mode counts as local only outside the host's phonon bands, so a defect with none may still vibrate faster than one whose mode lies in a gap between them. Another method's value is for the mode that is highest in r²SCAN, though it may not be that method's own highest. It's r²SCAN's value times their ratio, which may be from a smaller cell or fewer k-points. A small v is a vacancy. For modes of H, r²SCAN passed a check against 43 measured lines, mostly stretches, in Si, Ge, III–V and II–VI compounds and oxides. Taking the anharmonic fundamental where one is given, it was 3.3% off on average and 12% at worst, and its changes between defects in one host were 15% off, with the right sign in all 61 that were over 3%. Ten of those stretches have only a harmonic value, which was 5% too high on average. With the same anharmonic shifts, HSE06 was about 4% off (mostly too high), PBEsol 6% (mostly too low) and RPBE 3%."], "members": [{"member": "-2", "note": "In r²SCAN it lies 89% above the host's phonon bands. The light atom with the largest share is H (97%), which is nearest to Be at 1.40 Å and Be at 1.40 Å.", "r²SCAN": 2060.0, "HSE06": 2063.0, "PBEsol": 2017.0, "RPBE": 2044.0}, {"member": "0", "note": "In r²SCAN it lies 124% above the host's phonon bands. The light atom with the largest share is H (97%), which is nearest to Be at 1.38 Å and Be at 1.38 Å.", "r²SCAN": 2440.0, "HSE06": 2439.0, "PBEsol": 2398.0, "RPBE": 2435.0}], "agreement": {"margin": 10.0, "all methods": {"on_each_member's_sign": {"agree": 2, "disagree": 0}, "on_each_pair's_order": {"agree": 1, "disagree": 0}}, "HSE06 against r²SCAN": {"on_each_member's_sign": {"agree": 2, "disagree": 0}, "on_each_pair's_order": {"agree": 1, "disagree": 0}, "mean_difference": 1.0, "mean_absolute_difference_as_percent_of_the_mean_size": 0.1, "mean_absolute_difference_in_changes_between_members_as_percent_of_their_mean_size": 1.1}, "PBEsol against r²SCAN": {"on_each_member's_sign": {"agree": 2, "disagree": 0}, "on_each_pair's_order": {"agree": 1, "disagree": 0}, "mean_difference": -42.5, "mean_absolute_difference_as_percent_of_the_mean_size": 1.9, "mean_absolute_difference_in_changes_between_members_as_percent_of_their_mean_size": 0.3}, "RPBE against r²SCAN": {"on_each_member's_sign": {"agree": 2, "disagree": 0}, "on_each_pair's_order": {"agree": 1, "disagree": 0}, "mean_difference": -10.5, "mean_absolute_difference_as_percent_of_the_mean_size": 0.5, "mean_absolute_difference_in_changes_between_members_as_percent_of_their_mean_size": 2.9}}}]}